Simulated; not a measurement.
{"material": "I4/mmm NbGa₃(001) on I4/mmm Ba₂ZrO₄(001)", "family": "metals on semiconductors and insulators", "design": {"substrate": "Ba2ZrO4", "film": "NbGa3", "fit": 1}, "method": "One abrupt interface between two stoichiometric slabs in vacuum, at 0 K, with the film strained to the substrate. Indices are on the axes of each space group's standard setting. Each crystal was relaxed beforehand in r²SCAN+rVV10 in VASP. The learned potential PET-MAD ranked its faces and endings, and with D3 chose the arrangement, and but for magnetic metals and some other magnets set the film's thinning and inner displacements and each slab's far face, which DFT holds as they are. r²SCAN+rVV10 in our DFT code (PAW, 480 eV, dipole correction) relaxed up to 6 Å on each side of the interface, and the same atoms of each slab alone, for up to three pairs of endings. The values are those of the pair with the highest work of separation less the cost of its two cuts, which is the potential's less what the bare slabs gain in DFT. Band edges are those of the unstrained bulk crystals in HSE06, plus any spin–orbit shift from r²SCAN in VASP, lined up by the atoms' potentials in each slab's middle, and followed to the interface along any field there.", "check_against_measurements": {"summary": "The barriers were compared with published measurements on 249 pairs, whatever face was measured and with a pair's two barriers related by its measured gap, and were 0.45 eV off for electrons and 0.53 for holes (root mean square), with the largest misses on wide gaps. Their differences between two substrates under one metal beat predicting none, though for electrons only narrowly without the gaps of over 5 eV, but those between two metals on one substrate didn't: they were 0.44 eV off against 0.38, though 70% of those measured at 0.2 eV or more had the right sign. The works were compared with those of 62 pairs, mostly from liquid drops on ceramics or glass and then raised by 28% (the median by which the solid metals' calculated surface energies exceed their liquids' measured surface tensions), and were 0.76 J/m² too high on average, most of all on nitrides, SiC and diamond, and their differences were worse than predicting none (1.04 against 0.54 J/m²). The dipole is unchecked. Where two metals' barriers were calculated to differ by 0.65 eV or more, the measured difference was typically a third of that, so a ranking of metals is the calculation's, and may not hold in real contacts. The 25 electron barriers that were calculated at 0.6 eV or less, with 1.5 eV or more for holes, were 0.5 eV too low on average. About a fifth of the library was added after this comparison: most of its magnets, ordered alloys and semimetals, every crystal of over 24 atoms, and those with Pr, Nd or a noble gas. Eleven electron barriers with those metals, seven of them Cr's, were then 0.77 eV off, or 0.43 without Cr on BN, which was 2.2 eV too low. Three more were stopped unfinished.", "properties": {"electron barrier": {"bar": "missed, with an error in a change of substrate of 0.63 eV, against a bar of 0.40 and 1.31 for predicting no change", "least_change_taken_as_resolved": "0.65 eV"}, "hole barrier": {"bar": "missed, with an error in a change of substrate of 0.80 eV, against a bar of 0.40 and 1.71 for predicting no change", "least_change_taken_as_resolved": "0.8 eV"}}, "failed": {"a barrier's change between two metals on one substrate": "an error of 0.44 eV, against a bar of 0.40 and 0.38 for predicting no change", "work of separation": "an error in a change of 1.04 J/m², against a bar of 0.45 and 0.54 for predicting no change"}}, "known_limit": "Against measurements of liquid metals on crystals with a gap, this method's works of separation did worse than predicting no change. They are those of ideal, clean faces, and can be many times the measured ones, above all on diamond, SiC and nitrides. Our DFT code often warns that a k-mesh, which is shifted off Γ, lacks the crystal's symmetry. For 107 bulk crystals with that warning, the HSE06 gaps were within 0.1 eV of VASP's. Its effect on the slabs is untested.", "warnings": ["Nothing tests how far the two crystals would react in time, or whether this interface could be grown. Other faces, endings or oxygen contents can give very different values."], "caution": "Some of these results are doubtful; see the notes after them.", "substrate": {"formula": "Ba2ZrO4", "space_group": "I4/mmm", "lattice_lengths_A": [4.182, 4.182, 13.431], "face": "(001)", "cells_in_the_ending": 1, "outer_planes_before_relaxing": "BaO, ZrO₂ at 2.1 Å", "on_the_relaxed_bare_face": "each element's outermost atom lies at a depth of 0.0 Å for O, 0.1 Å for Ba and 2.1 Å for Zr", "hse06_gap_eV": 4.61, "r2scan_rvv10_gap_without_spin_orbit_coupling_eV": 3.61, "spin_orbit_coupling_included": true, "bare_ionisation_energy_eV": 4.72, "bare_electron_affinity_eV": 0.11}, "film": {"formula": "NbGa3", "space_group": "I4/mmm", "lattice_lengths_A": [3.779, 3.779, 8.69], "face": "(001)", "cells_in_the_ending": 1, "outer_planes_before_relaxing": "Ga₂, NbGa at 2.2 Å", "on_the_relaxed_bare_face": "each element's outermost atom lies at a depth of 0.0 Å for Ga and 2.3 Å for Nb", "note": "The lattice lengths are the unstrained crystal's, and the bare levels the strained film's.", "bare_work_function_eV": 4.6}, "fit": "5 cells of NbGa₃(001) on 4 of Ba₂ZrO₄(001), with [2-10] along [010], in 69.9 Å² and 144 atoms; the film is strained by −1.0% and −1.0% in the plane and +0.5% along its normal", "values": {"electron_barrier_eV": 1.77, "hole_barrier_eV": 2.84, "work_of_separation_J_per_m2": 0.91, "shortest_distance_across_A": 1.92, "interface_dipole_eV": 2.71}, "standard_errors": {}, "definitions": {"electron_barrier_eV": "The substrate's conduction edge less the Fermi level.", "hole_barrier_eV": "The Fermi level less the substrate's valence edge.", "work_of_separation_J_per_m2": "The energy to part the interface into two relaxed slabs, with the film still strained.", "shortest_distance_across_A": "The shortest distance between an atom of the substrate and one of the film.", "interface_dipole_eV": "How far joining raises the film's levels against the substrate's, from where a common vacuum level puts them."}, "search": ["the learned potential PET-MAD, with D3's dispersion, relaxed 32 placings of 2 pairs of endings, and has a work of separation of 1.02 J/m² for this one", "Ba₂ZrO₄ ends, before relaxing and in one cell of its face, in BaO, ZrO₂ at 2.1 Å", "NbGa₃ ends, before relaxing and in one cell of its face, in Ga₂, NbGa at 2.2 Å"], "other_endings": ["in the same DFT with NbGa₃ ending in NbGa, Ga₂ at 2.2 Å, which ranks 0.17 J/m² behind: electron barrier 1.22 eV, hole barrier 3.39 eV, dipole +3.05 eV and work of separation 0.74 J/m², with a bare work function of 4.38 eV for NbGa₃ and Nb–O nearest across (its joined cell's furthest atom, of Ga, moved 0.85 Å; less sure, for the start of a reaction or of mixing)"], "bonding": "shortest distance across 1.92 Å (Ga–O, the film's atom first); contacts within 1.17 times their covalent radii and 0.7 Å of both atoms' shortest: Ga–O 2.9 per nm² at 1.92 Å, Ga–Ba 11.4 per nm² at 3.47–3.56 Å", "structure": {"cell_A": [[8.363, 0.0, 0.0], [0.0, 8.363, 0.0], [0.0, 0.0, 46.08]], "symbols": "O Ba Zr O O Ba O O Ba Zr O O Ba O O Ba Zr O O Ba O O Ba Zr O O Ba O O Ba Zr O O Ba O O Ba Zr O O Ba O O Ba Zr O O Ba O O Ba Zr O O Ba O O Ba Zr O O Ba O O Ba Zr O O Ba O O Ba Zr O O Ba O O Ba Zr O O Ba O Nb Ga Ga Ga Nb Ga Ga Ga Nb Ga Ga Ga Nb Ga Ga Ga Nb Ga Ga Ga Nb Ga Ga Ga Nb Ga Ga Ga Nb Ga Ga Ga Nb Ga Ga Ga Nb Ga Ga Ga Nb Ga Ga Ga Nb Ga Ga Ga Nb Ga Ga Ga Nb Ga Ga Ga Nb Ga Ga Ga", "substrate_atoms": 84, "positions_from_the_learned_potential_A": [[8.35, 0.0, 7.0], [2.09, 2.09, 7.12], [8.36, 0.0, 9.07], [2.09, 8.36, 9.07], [8.36, 2.09, 9.07], [2.09, 2.09, 11.08], [8.36, 0.01, 11.22], [2.09, 2.09, 13.68], [0.0, 0.0, 13.82], [2.09, 2.09, 15.8], [0.0, 2.09, 15.8], [2.09, 0.0, 15.8], [0.0, 0.0, 17.78], [2.09, 2.09, 17.92], [8.33, 8.28, 20.41], [2.11, 2.1, 20.53], [0.01, 0.01, 22.47], [2.08, 0.03, 22.47], [8.34, 2.07, 22.42], [2.09, 2.13, 24.56], [0.05, 0.08, 24.72], [8.35, 4.19, 7.0], [2.09, 6.28, 7.12], [8.36, 4.18, 9.07], [2.09, 4.18, 9.07], [8.36, 6.27, 9.07], [2.09, 6.27, 11.08], [8.36, 4.19, 11.22], [2.09, 6.27, 13.68], [0.0, 4.18, 13.82], [2.09, 6.27, 15.8], [0.0, 6.27, 15.8], [2.09, 4.18, 15.8], [0.0, 4.18, 17.78], [2.09, 6.27, 17.92], [0.05, 4.25, 20.38], [2.07, 6.26, 20.53], [0.01, 4.19, 22.56], [2.12, 4.16, 22.57], [0.03, 6.29, 22.63], [2.16, 6.34, 24.56], [8.3, 3.99, 24.54], [4.17, 0.0, 7.0], [6.28, 2.09, 7.12], [4.18, 0.0, 9.07], [6.27, 8.36, 9.07], [4.18, 2.09, 9.07], [6.27, 2.09, 11.08], [4.18, 0.01, 11.22], [6.27, 2.09, 13.68], [4.18, 0.0, 13.82], [6.27, 2.09, 15.8], [4.18, 2.09, 15.8], [6.27, 0.0, 15.8], [4.18, 0.0, 17.78], [6.27, 2.09, 17.92], [4.23, 0.07, 20.37], [6.26, 2.09, 20.53], [4.19, 0.01, 22.53], [6.3, 8.34, 22.56], [4.22, 2.11, 22.63], [6.33, 2.15, 24.56], [4.12, 8.17, 24.51], [4.17, 4.19, 7.0], [6.28, 6.28, 7.12], [4.18, 4.18, 9.07], [6.27, 4.18, 9.07], [4.18, 6.27, 9.07], [6.27, 6.27, 11.08], [4.18, 4.19, 11.22], [6.27, 6.27, 13.68], [4.18, 4.18, 13.82], [6.27, 6.27, 15.8], [4.18, 6.27, 15.8], [6.27, 4.18, 15.8], [4.18, 4.18, 17.78], [6.27, 6.27, 17.92], [4.15, 4.09, 20.41], [6.29, 6.28, 20.53], [4.19, 4.19, 22.47], [6.26, 4.21, 22.49], [4.17, 6.25, 22.4], [6.25, 6.32, 24.56], [4.22, 4.27, 24.72], [6.71, 7.57, 38.72], [5.88, 5.06, 39.08], [7.55, 5.9, 36.68], [5.04, 6.74, 36.68], [5.87, 5.06, 34.39], [6.71, 7.57, 34.54], [5.02, 6.72, 32.25], [7.53, 5.89, 32.22], [6.64, 7.51, 30.14], [5.78, 5.01, 29.92], [7.6, 6.06, 27.83], [4.82, 6.56, 27.85], [0.02, 4.23, 38.72], [7.55, 1.71, 39.08], [0.86, 2.56, 36.68], [6.71, 3.39, 36.68], [7.54, 1.72, 34.39], [0.02, 4.23, 34.54], [6.72, 3.38, 32.22], [0.87, 2.56, 32.22], [0.02, 4.23, 30.01], [7.6, 1.63, 29.92], [0.81, 2.4, 27.85], [6.55, 3.43, 27.85], [3.37, 5.9, 38.72], [2.53, 3.39, 39.08], [4.2, 4.23, 36.68], [1.69, 5.06, 36.68], [2.53, 3.39, 34.39], [3.36, 5.9, 34.54], [1.68, 5.07, 32.22], [4.2, 4.23, 32.23], [3.31, 5.97, 30.13], [2.62, 3.44, 29.91], [4.22, 4.23, 26.62], [1.85, 5.02, 27.84], [5.04, 2.55, 38.72], [4.2, 0.04, 39.08], [5.87, 0.88, 36.68], [3.36, 1.72, 36.68], [4.2, 0.04, 34.39], [5.04, 2.55, 34.54], [3.38, 1.73, 32.25], [5.88, 0.86, 32.25], [5.09, 2.48, 30.14], [4.2, 0.05, 29.93], [6.05, 0.65, 27.84], [3.6, 1.9, 27.83], [1.69, 0.88, 38.72], [0.86, 6.73, 39.08], [2.53, 7.57, 36.68], [0.02, 0.05, 36.68], [0.85, 6.74, 34.39], [1.69, 0.88, 34.54], [0.02, 0.05, 32.23], [2.52, 7.59, 32.25], [1.76, 0.94, 30.14], [0.8, 6.83, 29.91], [2.36, 7.81, 27.84], [0.03, 0.05, 26.62]], "relaxed_positions_A": [[8.35, 0.0, 7.0], [2.09, 2.09, 7.12], [8.36, 0.0, 9.07], [2.09, 8.36, 9.07], [8.36, 2.09, 9.07], [2.09, 2.09, 11.08], [8.36, 0.01, 11.22], [2.09, 2.09, 13.68], [0.0, 0.0, 13.82], [2.09, 2.09, 15.8], [0.0, 2.09, 15.8], [2.09, 0.0, 15.8], [0.0, 0.0, 17.78], [2.09, 2.09, 17.92], [8.36, 8.29, 20.42], [2.1, 2.1, 20.54], [0.01, 0.01, 22.47], [2.08, 0.04, 22.52], [8.34, 2.08, 22.45], [2.07, 2.15, 24.56], [0.02, 0.07, 24.73], [8.35, 4.19, 7.0], [2.09, 6.28, 7.12], [8.36, 4.18, 9.07], [2.09, 4.18, 9.07], [8.36, 6.27, 9.07], [2.09, 6.27, 11.08], [8.36, 4.19, 11.22], [2.09, 6.27, 13.68], [0.0, 4.18, 13.82], [2.09, 6.27, 15.8], [0.0, 6.27, 15.8], [2.09, 4.18, 15.8], [0.0, 4.18, 17.78], [2.09, 6.27, 17.92], [0.02, 4.23, 20.38], [2.08, 6.28, 20.54], [0.01, 4.2, 22.56], [2.11, 4.16, 22.55], [0.03, 6.3, 22.61], [2.14, 6.34, 24.56], [8.34, 4.01, 24.54], [4.17, 0.0, 7.0], [6.28, 2.09, 7.12], [4.18, 0.0, 9.07], [6.27, 8.36, 9.07], [4.18, 2.09, 9.07], [6.27, 2.09, 11.08], [4.18, 0.01, 11.22], [6.27, 2.09, 13.68], [4.18, 0.0, 13.82], [6.27, 2.09, 15.8], [4.18, 2.09, 15.8], [6.27, 0.0, 15.8], [4.18, 0.0, 17.78], [6.27, 2.09, 17.92], [4.2, 0.05, 20.38], [6.26, 2.09, 20.54], [4.19, 0.02, 22.55], [6.3, 8.35, 22.55], [4.22, 2.11, 22.62], [6.32, 2.15, 24.56], [4.16, 8.18, 24.52], [4.17, 4.19, 7.0], [6.28, 6.28, 7.12], [4.18, 4.18, 9.07], [6.27, 4.18, 9.07], [4.18, 6.27, 9.07], [6.27, 6.27, 11.08], [4.18, 4.19, 11.22], [6.27, 6.27, 13.68], [4.18, 4.18, 13.82], [6.27, 6.27, 15.8], [4.18, 6.27, 15.8], [6.27, 4.18, 15.8], [4.18, 4.18, 17.78], [6.27, 6.27, 17.92], [4.17, 4.11, 20.42], [6.29, 6.28, 20.54], [4.19, 4.19, 22.47], [6.26, 4.22, 22.52], [4.16, 6.26, 22.44], [6.24, 6.33, 24.56], [4.2, 4.26, 24.73], [6.72, 7.57, 38.76], [5.88, 5.06, 39.11], [7.55, 5.9, 36.71], [5.04, 6.73, 36.71], [5.88, 5.06, 34.43], [6.71, 7.57, 34.57], [5.03, 6.72, 32.27], [7.54, 5.89, 32.24], [6.68, 7.54, 30.15], [5.82, 5.03, 29.82], [7.62, 6.03, 27.75], [4.92, 6.63, 27.83], [0.03, 4.22, 38.76], [7.55, 1.71, 39.11], [0.86, 2.55, 36.71], [6.71, 3.39, 36.71], [7.55, 1.71, 34.43], [0.02, 4.22, 34.57], [6.72, 3.38, 32.25], [0.87, 2.56, 32.24], [0.02, 4.22, 30.01], [7.58, 1.66, 29.82], [0.78, 2.41, 27.77], [6.57, 3.46, 27.77], [3.37, 5.9, 38.76], [2.54, 3.38, 39.11], [4.21, 4.23, 36.71], [1.7, 5.06, 36.71], [2.53, 3.39, 34.43], [3.37, 5.9, 34.57], [1.69, 5.07, 32.24], [4.2, 4.22, 32.26], [3.33, 5.93, 30.14], [2.59, 3.42, 29.81], [4.2, 4.22, 26.65], [1.82, 4.99, 27.75], [5.04, 2.55, 38.76], [4.21, 0.04, 39.11], [5.88, 0.88, 36.71], [3.37, 1.72, 36.71], [4.2, 0.04, 34.43], [5.04, 2.55, 34.57], [3.38, 1.73, 32.27], [5.89, 0.87, 32.27], [5.07, 2.52, 30.15], [4.2, 0.04, 29.88], [5.98, 0.76, 27.81], [3.49, 1.81, 27.8], [1.7, 0.88, 38.76], [0.86, 6.73, 39.11], [2.53, 7.57, 36.71], [0.02, 0.04, 36.71], [0.86, 6.73, 34.43], [1.7, 0.88, 34.57], [0.02, 0.04, 32.26], [2.52, 7.58, 32.27], [1.73, 0.91, 30.15], [0.83, 6.79, 29.81], [2.43, 7.7, 27.81], [0.02, 0.04, 26.65]], "largest_force_eV_per_A": 0.066}, "notes_on_the_results": {"warnings": ["The joined cell has rearranged, moving an atom of Ga in NbGa₃ by 1.3 Å, and another search could end elsewhere.", "The crystals have begun to react or mix, and the values include that. These atoms have lost at least half of their shortest bonds to their own crystal, and are bonded to the other: 1 Ga of NbGa₃ (from Ga to O) and 1 Ga of NbGa₃ (from Nb to O)."]}, "run_times": ["structure search with the learned potential PET-MAD and D3 (144 atoms): 267 s on 16 vCPUs (AMD EPYC).", "r²SCAN+rVV10 potentials and edges of a bulk crystal in our DFT code (7 atoms): 8 s on 16 vCPUs (AMD EPYC).", "HSE06 band edges of a bulk crystal in our DFT code (7 atoms): 9 s on 16 vCPUs (AMD EPYC).", "r²SCAN+rVV10 relaxation of a slab in our DFT code, 5 runs (60 to 144 atoms): 52 to 620 s each on 16 vCPUs (AMD EPYC, Intel Xeon).", "r²SCAN+rVV10 single point of a slab in our DFT code, 5 runs (60 to 144 atoms): 64 to 545 s each on 16 vCPUs (Intel Xeon)."]}